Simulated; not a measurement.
{"series": "Wet etching by HF₂⁻ with NH₄⁺, with 3 further water molecules: M–H with three M′H₃ groups", "what_changes": "the elements M and M′", "about": "These values are gathered from the members' own records, and the series may have further members that aren't given here. A pair of members is compared in the methods that have both. The methods disagree on it if two put it in opposite orders, each by more than any stated margin, and it's otherwise too close to tell if one is within that margin. Signs are counted likewise. A percentage is null where the mean size is within the margin. Agreement between methods doesn't show that they're right.", "quantities": [{"quantity": "the free-energy barrier at 25 °C, in kJ/mol, as the largest rise from the separate reactants, their complex or an intermediate", "methods_and_checks": ["Each cluster is a free molecule, whose name gives the bond that breaks after a dash, or as atoms 1 and 2 of its SMILES, and one step's rate isn't a film's etch rate. The functionals' values are def2-TZVPD single points by PySCF 2.15.1, in SMD water unless another continuum is named, on B3LYP-D4's structures, which a learned potential proposed, and with B3LYP-D4's vibrations. Any CCSD(T) is Psi4 1.11's DLPNO, with MP2's correction to the basis limit and ωB97M-V's solvation. The separate reactants are the cluster alone, and the etchant with its waters, each at 1 mol/L but for water, which is pure. Every method's barrier is along the path whose top is the lowest found by ωB97M-V, though it may start from a minimum beside that path, and every method's highest free energy is on that same path, which needn't be the lowest by the other methods. These calculations missed their check against measurements. ωB97M-V's barriers are 13 kJ/mol (17%) off on average for molecules in water, and order 49 of 53 clearly different pairs rightly, but its differences are about as far off as the measured ones are large. Against films' etch rates it's 27 kJ/mol (30%) off for Si, Ge and their compounds, and 44 (54%) too low for metals' oxides. It orders only 24 of 35 clear pairs of films rightly, and wrongly makes nitride faster than silica in dilute HF, and Ge slower than Si in H₂O₂.", "The etchant's parts start together, and the cost of bringing them together from a dilute bath is left out."], "members": [{"member": "Si(SiH₃)₃–H", "note": "Associative. Its zero leaves out the coming together of HF₂⁻ and NH₄⁺ from a dilute bath, whose free energy is +11 kJ/mol by ωB97M-V at 1 mol/L, from three waters round each.", "ωB97M-V": 88.8, "PBE0-D3(BJ)": 87.2, "r²SCAN-D4": 82.9, "LC-ωPBE-D3(BJ)": 91.5, "ωB97M-V in C-PCM": 94.4}, {"member": "Si(GeH₃)₃–H", "note": "Associative. Its zero leaves out the coming together of HF₂⁻ and NH₄⁺ from a dilute bath, whose free energy is +11 kJ/mol by ωB97M-V at 1 mol/L, from three waters round each.", "ωB97M-V": 88.7, "PBE0-D3(BJ)": 87.1, "r²SCAN-D4": 79.3, "LC-ωPBE-D3(BJ)": 91.7, "ωB97M-V in C-PCM": 95.0}, {"member": "Ge(SiH₃)₃–H", "note": "Direct. Its zero leaves out the coming together of HF₂⁻ and NH₄⁺ from a dilute bath, whose free energy is +11 kJ/mol by ωB97M-V at 1 mol/L, from three waters round each.", "ωB97M-V": 135.4, "PBE0-D3(BJ)": 136.7, "r²SCAN-D4": 125.0, "LC-ωPBE-D3(BJ)": 139.4, "ωB97M-V in C-PCM": 143.8}, {"member": "Ge(GeH₃)₃–H", "note": "Direct. Its zero leaves out the coming together of HF₂⁻ and NH₄⁺ from a dilute bath, whose free energy is +11 kJ/mol by ωB97M-V at 1 mol/L, from three waters round each.", "ωB97M-V": 132.8, "PBE0-D3(BJ)": 132.7, "r²SCAN-D4": 121.2, "LC-ωPBE-D3(BJ)": 135.9, "ωB97M-V in C-PCM": 147.2}], "agreement": {"margin": 4.0, "all methods": {"on_each_member's_sign": {"agree": 4, "disagree": 0}, "on_each_pair's_order": {"agree": 4, "disagree": 0, "too_close_to_tell": 2}}, "PBE0-D3(BJ) against ωB97M-V": {"on_each_member's_sign": {"agree": 4, "disagree": 0}, "on_each_pair's_order": {"agree": 4, "disagree": 0, "too_close_to_tell": 2}, "mean_difference": -0.5, "mean_absolute_difference_as_percent_of_the_mean_size": 1.0, "mean_absolute_difference_in_changes_between_members_as_percent_of_their_mean_size": 5.5}, "r²SCAN-D4 against ωB97M-V": {"on_each_member's_sign": {"agree": 4, "disagree": 0}, "on_each_pair's_order": {"agree": 4, "disagree": 0, "too_close_to_tell": 2}, "mean_difference": -9.33, "mean_absolute_difference_as_percent_of_the_mean_size": 8.4, "mean_absolute_difference_in_changes_between_members_as_percent_of_their_mean_size": 9.8}, "LC-ωPBE-D3(BJ) against ωB97M-V": {"on_each_member's_sign": {"agree": 4, "disagree": 0}, "on_each_pair's_order": {"agree": 4, "disagree": 0, "too_close_to_tell": 2}, "mean_difference": 3.2, "mean_absolute_difference_as_percent_of_the_mean_size": 2.9, "mean_absolute_difference_in_changes_between_members_as_percent_of_their_mean_size": 2.2}, "ωB97M-V in C-PCM against ωB97M-V": {"on_each_member's_sign": {"agree": 4, "disagree": 0}, "on_each_pair's_order": {"agree": 4, "disagree": 0, "too_close_to_tell": 2}, "mean_difference": 8.67, "mean_absolute_difference_as_percent_of_the_mean_size": 7.8, "mean_absolute_difference_in_changes_between_members_as_percent_of_their_mean_size": 15.5}}}, {"quantity": "the path's highest free energy above the separate reactants at 25 °C, in kJ/mol", "methods_and_checks": ["Each cluster is a free molecule, whose name gives the bond that breaks after a dash, or as atoms 1 and 2 of its SMILES, and one step's rate isn't a film's etch rate. The functionals' values are def2-TZVPD single points by PySCF 2.15.1, in SMD water unless another continuum is named, on B3LYP-D4's structures, which a learned potential proposed, and with B3LYP-D4's vibrations. Any CCSD(T) is Psi4 1.11's DLPNO, with MP2's correction to the basis limit and ωB97M-V's solvation. The separate reactants are the cluster alone, and the etchant with its waters, each at 1 mol/L but for water, which is pure. Every method's barrier is along the path whose top is the lowest found by ωB97M-V, though it may start from a minimum beside that path, and every method's highest free energy is on that same path, which needn't be the lowest by the other methods. These calculations missed their check against measurements. ωB97M-V's barriers are 13 kJ/mol (17%) off on average for molecules in water, and order 49 of 53 clearly different pairs rightly, but its differences are about as far off as the measured ones are large. Against films' etch rates it's 27 kJ/mol (30%) off for Si, Ge and their compounds, and 44 (54%) too low for metals' oxides. It orders only 24 of 35 clear pairs of films rightly, and wrongly makes nitride faster than silica in dilute HF, and Ge slower than Si in H₂O₂.", "The etchant's parts start together, and the cost of bringing them together from a dilute bath is left out."], "members": [{"member": "Si(SiH₃)₃–H", "ωB97M-V": 88.8, "PBE0-D3(BJ)": 87.2, "r²SCAN-D4": 82.9, "LC-ωPBE-D3(BJ)": 91.5, "ωB97M-V in C-PCM": 94.4}, {"member": "Si(GeH₃)₃–H", "ωB97M-V": 88.7, "PBE0-D3(BJ)": 87.1, "r²SCAN-D4": 79.3, "LC-ωPBE-D3(BJ)": 91.7, "ωB97M-V in C-PCM": 95.0}, {"member": "Ge(SiH₃)₃–H", "ωB97M-V": 135.4, "PBE0-D3(BJ)": 136.7, "r²SCAN-D4": 125.0, "LC-ωPBE-D3(BJ)": 139.4, "ωB97M-V in C-PCM": 143.8}, {"member": "Ge(GeH₃)₃–H", "ωB97M-V": 132.8, "PBE0-D3(BJ)": 132.7, "r²SCAN-D4": 121.2, "LC-ωPBE-D3(BJ)": 135.9, "ωB97M-V in C-PCM": 147.2}], "agreement": {"margin": 4.0, "all methods": {"on_each_member's_sign": {"agree": 4, "disagree": 0}, "on_each_pair's_order": {"agree": 4, "disagree": 0, "too_close_to_tell": 2}}, "PBE0-D3(BJ) against ωB97M-V": {"on_each_member's_sign": {"agree": 4, "disagree": 0}, "on_each_pair's_order": {"agree": 4, "disagree": 0, "too_close_to_tell": 2}, "mean_difference": -0.5, "mean_absolute_difference_as_percent_of_the_mean_size": 1.0, "mean_absolute_difference_in_changes_between_members_as_percent_of_their_mean_size": 5.5}, "r²SCAN-D4 against ωB97M-V": {"on_each_member's_sign": {"agree": 4, "disagree": 0}, "on_each_pair's_order": {"agree": 4, "disagree": 0, "too_close_to_tell": 2}, "mean_difference": -9.33, "mean_absolute_difference_as_percent_of_the_mean_size": 8.4, "mean_absolute_difference_in_changes_between_members_as_percent_of_their_mean_size": 9.8}, "LC-ωPBE-D3(BJ) against ωB97M-V": {"on_each_member's_sign": {"agree": 4, "disagree": 0}, "on_each_pair's_order": {"agree": 4, "disagree": 0, "too_close_to_tell": 2}, "mean_difference": 3.2, "mean_absolute_difference_as_percent_of_the_mean_size": 2.9, "mean_absolute_difference_in_changes_between_members_as_percent_of_their_mean_size": 2.2}, "ωB97M-V in C-PCM against ωB97M-V": {"on_each_member's_sign": {"agree": 4, "disagree": 0}, "on_each_pair's_order": {"agree": 4, "disagree": 0, "too_close_to_tell": 2}, "mean_difference": 8.67, "mean_absolute_difference_as_percent_of_the_mean_size": 7.8, "mean_absolute_difference_in_changes_between_members_as_percent_of_their_mean_size": 15.5}}}]}